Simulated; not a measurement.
{"property": "segregation of a dopant, solute or vacancy to a planar fault", "host": "NiAl", "host_structure": "B2", "fault": "antiphase boundary on (1 1 2), with a shift of 1/2[1 1 -1]", "guest": "Mg on a site of Al", "series": ["Guests on sites of Al at the antiphase boundary on (1 1 2), with a shift of 1/2[1 1 -1] in B2 NiAl"], "definition": "A segregation energy is that of the cell with the guest at a site, less that with it at the reference, 12.3 Å from the fault's middle. A negative one means that the fault binds the guest.", "method": "r²SCAN, with plane waves and PAW, in a fixed periodic cell of 168 sites, in which the faults lie 25 Å apart and the guest 8.1 Å from its images. The learned potential PET-MAD, which knows no charge, relaxed 15 starts, with the guest or its neighbours pushed off each site. r²SCAN relaxed every atom, from each ideal site, keeping each start's symmetry. The plane waves faded out smoothly about a cutoff of 480 eV, with Gaussian smearing of 0.2 eV, and energies are taken to zero width. It was relaxed on 3×3×1 k-points, and its energy is on 9×7×2. The DFT code's search for lower electronic states ran on each final structure, on the coarser mesh, and included magnetic ones. PBEsol and RPBE repeated the main sites as single points on r²SCAN's structures, at 360 and 360 eV. The structures were scaled by 0.999 for PBEsol and 1.018 for RPBE, which brings the pure host to that functional's own volume. There is no spin–orbit coupling, and no vibration or temperature. Neighbours are listed out to 3.03 Å, or to 1.22 times the nearest one's distance if that is more.", "known_errors": "These segregation energies haven't been checked against measurements. Wider or longer cells, or denser k-meshes, moved the energies of ten substitutional solutes in nonmagnetic elemental metals by 0.005 eV (5%) on average, and at most by 0.02. Larger cells weren't tried in compounds. A search with three times the starts and no symmetry changed one of 13 cases drawn at random, none of them an interstitial, by over 0.01 eV. That was Ni in TiN, by 0.06, which can leave its site in several directions. A metal's expansion is an estimate, corrected by the finer mesh's stress and a guessed stiffness, and can differ by 0.05 Å from its relaxed structure's.", "segregation_energy_on_the_site_nearest_the_fault's_middle_eV": {"r2SCAN": -0.157, "PBEsol": -0.149, "RPBE": -0.137}, "agreement": "The methods agree on the sign. They span 0.02, or 14% of their mean size.", "sites": [{"height_ang": -0.64, "segregation_energy_eV": {"r2SCAN": -0.157, "PBEsol": -0.149, "RPBE": -0.137}, "r2SCAN": {"without_the_guest": {"neighbours_ang": "2 Ni at 2.422, 1 Ni at 2.462, 1 Ni at 2.471, 1 Ni at 2.496, 1 Al at 2.655, 2 Al at 2.712, 2 Ni at 2.738, 1 Al at 2.740, 2 Al at 3.000", "bader_charge_e": 1.58}, "neighbours_ang": "2 Ni at 2.501, 1 Ni at 2.541, 1 Ni at 2.549, 1 Ni at 2.565, 1 Al at 2.657, 2 Al at 2.726, 1 Al at 2.776, 2 Ni at 2.790, 2 Al at 2.974", "move_off_the_site_ang": 0.03, "bader_charge_e": 1.58, "segregation_on_the_coarser_mesh_eV": -0.165}}, {"height_ang": -1.78, "segregation_energy_eV": {"r2SCAN": -0.057, "PBEsol": -0.06, "RPBE": -0.058}, "r2SCAN": {"without_the_guest": {"neighbours_ang": "1 Ni at 2.448, 3 Ni at 2.457, 2 Ni at 2.483, 1 Ni at 2.513, 1 Al at 2.655, 2 Al at 2.797, 1 Al at 2.883, 1 Ni at 2.982, 2 Al at 3.000", "bader_charge_e": 1.8}, "neighbours_ang": "1 Ni at 2.527, 1 Ni at 2.546, 2 Ni at 2.551, 2 Ni at 2.566, 1 Ni at 2.588, 1 Al at 2.657, 2 Al at 2.803, 1 Al at 2.923, 1 Ni at 2.946, 2 Al at 2.978", "move_off_the_site_ang": 0.04, "bader_charge_e": 1.59, "segregation_on_the_coarser_mesh_eV": -0.066}}, {"height_ang": -2.92, "segregation_energy_eV": {"r2SCAN": 0.015}, "r2SCAN": {"without_the_guest": {"neighbours_ang": "1 Ni at 2.468, 4 Ni at 2.478, 2 Ni at 2.495, 1 Ni at 2.602, 1 Al at 2.740, 2 Al at 2.797, 1 Al at 2.849, 2 Al at 2.888", "bader_charge_e": 1.93}, "neighbours_ang": "1 Ni at 2.527, 5 Ni at 2.544, 1 Ni at 2.556, 1 Ni at 2.672, 1 Al at 2.749, 2 Al at 2.798, 1 Al at 2.844, 2 Al at 2.875", "move_off_the_site_ang": 0.01, "bader_charge_e": 1.6, "segregation_on_the_coarser_mesh_eV": 0.012}}, {"height_ang": -11.12, "segregation_energy_eV": {"r2SCAN": 0.002}, "r2SCAN": {"without_the_guest": {"neighbours_ang": "8 Ni at 2.481, 6 Al at 2.863", "bader_charge_e": 1.94}, "neighbours_ang": "4 Ni at 2.543, 2 Ni at 2.546, 2 Ni at 2.551, 4 Al at 2.858, 2 Al at 2.864", "move_off_the_site_ang": 0.0, "bader_charge_e": 1.6, "segregation_on_the_coarser_mesh_eV": -0.004}}, {"height_ang": -12.29, "role": "the reference", "stands_at_eV": 0.0, "r2SCAN": {"without_the_guest": {"neighbours_ang": "8 Ni at 2.481, 6 Al at 2.863", "bader_charge_e": 1.94}, "neighbours_ang": "2 Ni at 2.542, 6 Ni at 2.548, 4 Al at 2.858, 2 Al at 2.864", "move_off_the_site_ang": 0.0, "bader_charge_e": 1.6}}], "relaxation_volume_at_the_reference_from_the_cell's_pressure_r2SCAN_ang3": 3.1, "clean_fault_r2SCAN": {"energy_mJ_per_m2": 826, "expansion_along_the_normal_ang": 0.14, "volume_for_each_site_ang3": 11.81}, "perfect_crystal_r2SCAN": {"space_group": "Pm-3m (221)", "unstrained_cell_to_which_the_indices_refer": {"a_ang": 2.864, "b_ang": 2.864, "c_ang": 2.864, "alpha": 90.0, "beta": 90.0, "gamma": 90.0}, "bulk_modulus_at_fixed_shape_and_sites_GPa": 176}, "structures_r2SCAN": {"about": "The atoms are those nearest the guest, in Å from it, with z along the fault's normal.", "cell_ang": [[8.1, 0.0, 0.0], [0.0, 9.921, 0.0], [-2.025, -2.5, 24.695]], "at_a_height_of_-0.64_ang": ["Mg 0.000 0.000 0.000", "Ni 2.069 -0.680 -1.230", "Ni -2.069 -0.680 -1.230", "Ni 0.000 0.967 -2.350", "Ni 0.000 2.548 0.084", "Ni 0.000 -2.563 0.107", "Al 0.000 -0.770 2.543", "Al 2.054 1.132 1.391", "Al -2.054 1.132 1.391", "Al 0.000 -1.539 -2.311", "Ni 2.065 -1.366 1.286", "Ni -2.066 -1.366 1.286", "Al -2.016 1.846 -1.174", "Al 2.016 1.846 -1.174", "Ni 0.000 1.745 2.538", "Al 2.019 -3.107 -1.175", "Al -2.018 -3.107 -1.175", "Al 2.028 0.144 -3.497", "Al -2.028 0.143 -3.498", "Al 4.050 -0.040 -0.020", "Ni 0.000 -3.205 2.559", "Al 0.000 3.421 -2.317", "Ni 2.022 0.157 3.646", "Ni -2.022 0.157 3.646", "Ni 2.041 3.620 1.271", "Ni -2.040 3.620 1.271", "Al 2.028 -3.838 1.380", "Al -2.028 -3.838 1.380"], "at_the_reference": ["Mg 0.000 0.000 0.000", "Ni 0.000 2.542 0.001", "Ni 0.000 -2.542 -0.001", "Ni -2.076 0.853 1.206", "Ni -2.076 -0.853 -1.206", "Ni 2.076 0.853 1.206", "Ni 2.076 -0.853 -1.206", "Ni -0.001 0.848 -2.404", "Ni 0.001 -0.848 2.404", "Al -2.022 -1.647 1.168", "Al 2.022 1.647 -1.168", "Al -2.022 1.647 -1.168", "Al 2.022 -1.647 1.168", "Al 0.000 -1.652 -2.339", "Al 0.000 1.652 2.339", "Al 4.050 0.000 0.000", "Al 0.000 3.306 -2.342", "Al 0.000 -3.306 2.342", "Al -2.025 3.313 1.172", "Al -2.026 -3.313 -1.172", "Al 2.026 3.313 1.172", "Al 2.025 -3.313 -1.172", "Al -2.025 0.003 3.516", "Al 2.025 -0.003 -3.516", "Al -2.026 -0.003 -3.516", "Al 2.026 0.003 3.516"]}, "run_times": ["r²SCAN relaxation of the perfect crystal, in the DFT code (2 atoms): 16 s on 8 vCPUs (AMD EPYC).", "a search of a boundary's structures on the learned potential PET-MAD (42 atoms): 54 s on 16 vCPUs (AMD EPYC).", "r²SCAN relaxation of a fault, with single points of it and of the perfect crystal, in the DFT code (42 atoms): 952 s on 16 vCPUs (AMD EPYC).", "a search of a guest's sites and forms on the learned potential PET-MAD (168 atoms): 45 s on 16 vCPUs (Intel Xeon).", "r²SCAN runs of the wide cell without a guest, in the DFT code, 2 runs (168 atoms): 494 to 805 s each on 16 vCPUs (Intel Xeon, Intel Xeon 6975P-C).", "r²SCAN relaxation and single point of a guest at one site, in the DFT code, 5 runs (168 atoms): 818 to 1,641 s each on 32 vCPUs (AMD EPYC, AMD EPYC 9755, Intel Xeon).", "PBEsol search for the perfect crystal's volume, in the DFT code (2 atoms): 5 s on 8 vCPUs (AMD EPYC).", "PBEsol single points on r²SCAN's structures, in the DFT code, 3 runs (168 atoms): 734 to 1,962 s each on 16 vCPUs (AMD EPYC, Intel Xeon 6975P-C, Intel Xeon Platinum 8488C).", "RPBE search for the perfect crystal's volume, in the DFT code (2 atoms): 7 s on 8 vCPUs (AMD EPYC).", "RPBE single points on r²SCAN's structures, in the DFT code (168 atoms): 659 s on 16 vCPUs (Intel Xeon 6975P-C).", "RPBE single points on r²SCAN's structures, in the DFT code, 2 runs (168 atoms): 776 to 884 s each on 32 vCPUs (AMD EPYC 9755)."]}